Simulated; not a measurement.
{"material": "Pbca ZnAs(100) on F-43m BN(110)", "family": "junctions of semiconductors and insulators", "design": {"substrate": "BN F-43m", "film": "ZnAs", "fit": 1}, "method": "One abrupt interface between two stoichiometric slabs in vacuum, at 0 K, with the film strained to the substrate. Indices are on the axes of each space group's standard setting. Each crystal was relaxed beforehand in r²SCAN+rVV10 in VASP. The learned potential PET-MAD ranked its faces and endings, and with D3 chose the arrangement, and but for magnetic metals and some other magnets set the film's thinning and inner displacements and each slab's far face, which DFT holds as they are. r²SCAN+rVV10 in our DFT code (PAW, 480 eV, dipole correction) relaxed up to 6 Å on each side of the interface, and the same atoms of each slab alone, for up to three pairs of endings. The values are those of the pair with the highest work of separation less the cost of its two cuts, which is the potential's less what the bare slabs gain in DFT. Band edges are those of the unstrained bulk crystals in HSE06, plus any spin–orbit shift, lined up by the atoms' potentials in each slab's middle, and followed to the interface along any field there. The spin–orbit shifts of ZnAs are from r²SCAN in VASP.", "check_against_measurements": {"summary": "The valence offsets were compared with published measurements on 103 pairs, whatever face was measured, and the conduction offsets on 40, many of them derived from measured gaps. They were 0.91 and 0.93 eV off (root mean square). Half of the valence offsets were within 0.38 eV, but 19 missed by over 1 eV, and the worst by 3.9 eV. Sorted afterwards, those with a face that is said to be made neutral by a partly filled plane, or with a warning of a field, did no better than predicting no change, and those with a gap of over 6 eV were about 1.2 eV off. The work and the dipole are unchecked. About a fifth of the library was added after this comparison: most of its magnets, ordered alloys and semimetals, every crystal of over 24 atoms, and those with Pr, Nd or a noble gas.", "properties": {"valence offset": {"bar": "missed, with a mean error in a change of 0.92 eV, against a bar of 0.35 and 1.76 for predicting no change", "least_change_taken_as_resolved": "0.95 eV"}, "conduction offset": {"bar": "missed, with a mean error in a change of 0.70 eV, against a bar of 0.35 and 1.42 for predicting no change", "least_change_taken_as_resolved": "0.95 eV"}}}, "known_limit": "Our DFT code often warns that a k-mesh, which is shifted off Γ, lacks the crystal's symmetry. For 107 bulk crystals with that warning, the HSE06 gaps were within 0.1 eV of VASP's. Its effect on the slabs is untested.", "warnings": ["Nothing tests how far the two crystals would react in time, or whether this interface could be grown. Other faces, endings or oxygen contents can give very different values."], "caution": "Some of these results are doubtful; see the notes after them.", "substrate": {"formula": "BN", "space_group": "F-43m", "lattice_lengths_A": [3.611, 3.611, 3.611], "face": "(110)", "cells_in_the_ending": 1, "outer_planes_before_relaxing": "BN, BN at 1.3 Å, BN at 2.6 Å", "on_the_relaxed_bare_face": "each element's outermost atom lies at a depth of 0.0 Å for N and 0.2 Å for B", "hse06_gap_eV": 5.79, "r2scan_rvv10_gap_without_spin_orbit_coupling_eV": 4.96, "spin_orbit_coupling_included": false, "bare_ionisation_energy_eV": 7.96, "bare_electron_affinity_eV": 2.17}, "film": {"formula": "ZnAs", "space_group": "Pbca", "lattice_lengths_A": [5.661, 7.215, 7.531], "face": "(100)", "cells_in_the_ending": 1, "outer_planes_before_relaxing": "As₂, Zn₂ at 0.6 Å, Zn₂ at 1.0 Å, As₂ at 1.6 Å", "on_the_relaxed_bare_face": "each element's outermost atom lies at a depth of 0.0 Å for As and 1.1 Å for Zn", "note": "The lattice lengths are the unstrained crystal's, and the bare levels the strained film's.", "hse06_gap_eV": 0.91, "r2scan_rvv10_gap_without_spin_orbit_coupling_eV": 0.78, "spin_orbit_coupling_included": true, "bare_ionisation_energy_eV": 5.17, "bare_electron_affinity_eV": 4.26}, "fit": "1 cell of ZnAs(100) on 6 of BN(110), with [010] along [001], in 55.3 Å² and 196 atoms; the film is strained by +1.7% and +0.1% in the plane and −0.5% along its normal", "values": {"valence_offset_eV": 2.36, "conduction_offset_eV": -2.52, "work_of_separation_J_per_m2": 0.46, "shortest_distance_across_A": 2.19, "interface_dipole_eV": -0.43, "alignment": "straddling (type I), with the lower conduction edge in ZnAs and the higher valence edge in ZnAs"}, "standard_errors": {}, "definitions": {"valence_offset_eV": "The film's valence edge less the substrate's.", "conduction_offset_eV": "The film's conduction edge less the substrate's.", "work_of_separation_J_per_m2": "The energy to part the interface into two relaxed slabs, with the film still strained.", "shortest_distance_across_A": "The shortest distance between an atom of the substrate and one of the film.", "interface_dipole_eV": "How far joining raises the film's levels against the substrate's, from where a common vacuum level puts them."}, "search": ["the learned potential PET-MAD, with D3's dispersion, relaxed 32 placings, and has a work of separation of 0.44 J/m² for this one", "BN ends, before relaxing and in one cell of its face, in BN, BN at 1.3 Å, BN at 2.6 Å", "ZnAs ends, before relaxing and in one cell of its face, in As₂, Zn₂ at 0.6 Å, Zn₂ at 1.0 Å, As₂ at 1.6 Å"], "other_endings": [], "bonding": "shortest distance across 2.19 Å (As–B, the film's atom first); contacts within 1.17 times their covalent radii and 0.7 Å of both atoms' shortest: As–B 3.6 per nm² at 2.19–2.27 Å, Zn–N 1.8 per nm² at 2.23 Å", "structure": {"cell_A": [[0.0, 7.221, 0.0], [-7.659, 0.0, 0.0], [0.0, 0.0, 50.4]], "symbols": "B N B N B N B N B N B N B N B N B N B N B N B N B N B N B N B N B N B N B N B N B N B N B N B N B N B N B N B N B N B N B N B N B N B N B N B N B N B N B N B N B N B N B N B N B N B N B N B N B N B N B N B N B N B N B N B N B N B N B N B N B N B N B N B N B N B N As As Zn Zn Zn Zn As As As As Zn Zn Zn Zn As As As As Zn Zn Zn Zn As As As As Zn Zn Zn Zn As As As As Zn Zn Zn Zn As As As As Zn Zn Zn Zn As As As As Zn Zn Zn Zn As As As As Zn Zn Zn Zn As As", "substrate_atoms": 132, "positions_from_the_learned_potential_A": [[-5.11, 3.42, 7.29], [-3.83, 2.76, 7.07], [-3.83, 1.8, 8.29], [-5.11, 0.92, 8.31], [-5.11, 7.22, 9.64], [-3.83, 2.71, 9.62], [-3.83, 1.81, 10.89], [-5.11, 0.9, 10.89], [-5.11, 3.61, 12.16], [-3.83, 2.71, 12.16], [-3.83, 1.81, 13.44], [-5.11, 0.9, 13.44], [-5.11, 0.0, 14.72], [-3.83, 2.71, 14.72], [-3.83, 1.81, 15.99], [-5.11, 0.9, 15.99], [-5.1, 0.0, 17.24], [-3.83, 2.7, 17.27], [-3.82, 1.82, 18.61], [-5.1, 0.94, 18.58], [-5.09, 7.04, 19.57], [-3.83, 2.78, 19.83], [-5.11, 7.03, 7.29], [-3.83, 6.38, 7.07], [-3.83, 5.41, 8.29], [-5.11, 4.53, 8.31], [-5.11, 3.61, 9.64], [-3.83, 6.32, 9.62], [-3.83, 5.42, 10.89], [-5.11, 4.51, 10.89], [-5.11, 7.22, 12.16], [-3.83, 6.32, 12.16], [-3.83, 5.42, 13.44], [-5.11, 4.51, 13.44], [-5.11, 3.61, 14.72], [-3.83, 6.32, 14.72], [-3.83, 5.42, 15.99], [-5.11, 4.51, 15.99], [-5.1, 3.61, 17.27], [-3.83, 6.32, 17.27], [-3.84, 5.42, 18.58], [-5.12, 4.52, 18.56], [-5.13, 3.56, 19.82], [-3.84, 6.35, 19.8], [-2.55, 3.42, 7.29], [-1.28, 2.76, 7.07], [-1.28, 1.8, 8.29], [-2.55, 0.92, 8.31], [-2.55, 7.22, 9.64], [-1.28, 2.71, 9.62], [-1.28, 1.81, 10.89], [-2.55, 0.9, 10.89], [-2.55, 3.61, 12.16], [-1.28, 2.71, 12.16], [-1.28, 1.81, 13.44], [-2.55, 0.9, 13.44], [-2.55, 0.0, 14.72], [-1.28, 2.71, 14.72], [-1.28, 1.81, 15.99], [-2.55, 0.9, 15.99], [-2.56, 0.01, 17.28], [-1.28, 2.7, 17.27], [-1.29, 1.79, 18.56], [-2.55, 0.92, 18.6], [-2.53, 7.08, 19.83], [-1.27, 2.81, 19.83], [-2.55, 7.03, 7.29], [-1.28, 6.38, 7.07], [-1.28, 5.41, 8.29], [-2.55, 4.53, 8.31], [-2.55, 3.61, 9.64], [-1.28, 6.32, 9.62], [-1.28, 5.42, 10.89], [-2.55, 4.51, 10.89], [-2.55, 7.22, 12.16], [-1.28, 6.32, 12.16], [-1.28, 5.42, 13.44], [-2.55, 4.51, 13.44], [-2.55, 3.61, 14.72], [-1.28, 6.32, 14.72], [-1.28, 5.42, 15.99], [-2.55, 4.51, 15.99], [-2.56, 3.6, 17.24], [-1.28, 6.32, 17.25], [-1.28, 5.4, 18.53], [-2.56, 4.53, 18.55], [-2.58, 3.45, 19.59], [-1.24, 6.29, 19.72], [-0.0, 3.42, 7.29], [-6.38, 2.76, 7.07], [-6.38, 1.8, 8.29], [-0.0, 0.92, 8.31], [-7.66, 7.22, 9.64], [-6.38, 2.71, 9.62], [-6.38, 1.81, 10.89], [-7.66, 0.9, 10.89], [0.0, 3.61, 12.16], [-6.38, 2.71, 12.16], [-6.38, 1.81, 13.44], [-7.66, 0.9, 13.44], [-7.66, 0.0, 14.72], [-6.38, 2.71, 14.72], [-6.38, 1.81, 15.99], [0.0, 0.9, 15.99], [-0.0, 7.22, 17.23], [-6.38, 2.7, 17.27], [-6.38, 1.8, 18.57], [-0.0, 0.92, 18.57], [-7.66, 7.0, 19.56], [-6.43, 2.74, 19.83], [-0.0, 7.03, 7.29], [-6.38, 6.38, 7.07], [-6.38, 5.41, 8.29], [-0.0, 4.53, 8.31], [-7.66, 3.61, 9.64], [-6.38, 6.32, 9.62], [-6.38, 5.42, 10.89], [-7.66, 4.51, 10.89], [0.0, 7.22, 12.16], [-6.38, 6.32, 12.16], [-6.38, 5.42, 13.44], [-7.66, 4.51, 13.44], [-7.66, 3.61, 14.72], [-6.38, 6.32, 14.72], [-6.38, 5.42, 15.99], [0.0, 4.51, 15.99], [-7.65, 3.6, 17.23], [-6.38, 6.32, 17.26], [-6.37, 5.41, 18.54], [-7.65, 4.53, 18.52], [-0.0, 3.46, 19.53], [-6.37, 6.38, 19.77], [-5.45, 1.17, 43.33], [-1.62, 3.65, 43.33], [-0.09, 5.14, 42.24], [-3.91, 6.9, 42.25], [-5.07, 3.11, 41.93], [-1.23, 1.71, 41.93], [-6.95, 0.15, 41.67], [-3.12, 4.67, 41.67], [-3.15, 1.12, 40.31], [-6.98, 3.7, 40.3], [-1.42, 5.03, 39.67], [-5.25, 7.0, 39.67], [-3.45, 3.38, 39.35], [-7.28, 1.43, 39.35], [-1.63, 0.07, 38.73], [-5.45, 4.74, 38.72], [-5.47, 1.13, 37.48], [-1.65, 3.68, 37.48], [-7.27, 5.03, 36.93], [-3.44, 6.98, 36.93], [-5.23, 3.38, 36.49], [-1.4, 1.43, 36.5], [-7.03, 0.06, 35.94], [-3.19, 4.73, 35.93], [-3.19, 1.12, 34.67], [-7.03, 3.68, 34.66], [-1.4, 5.04, 34.11], [-5.22, 6.99, 34.11], [-3.44, 3.37, 33.68], [-7.27, 1.42, 33.68], [-1.65, 0.07, 33.12], [-5.47, 4.74, 33.12], [-5.47, 1.13, 31.84], [-1.65, 3.68, 31.85], [-7.27, 5.03, 31.29], [-3.44, 6.98, 31.3], [-5.23, 3.38, 30.86], [-1.4, 1.43, 30.87], [-7.03, 0.06, 30.31], [-3.19, 4.73, 30.3], [-3.19, 1.12, 29.03], [-7.03, 3.68, 29.03], [-1.4, 5.04, 28.47], [-5.22, 6.99, 28.48], [-3.44, 3.37, 28.04], [-7.27, 1.42, 28.05], [-1.65, 0.07, 27.49], [-5.47, 4.74, 27.49], [-5.54, 1.12, 26.22], [-1.6, 3.68, 26.25], [-7.29, 5.09, 25.62], [-3.47, 7.01, 25.74], [-5.24, 3.41, 25.32], [-1.38, 1.44, 25.23], [-7.05, 0.08, 24.62], [-3.1, 4.79, 24.71], [-3.31, 1.12, 23.52], [-7.02, 3.8, 23.14], [-1.25, 5.41, 22.92], [-5.23, 6.84, 23.02], [-3.84, 3.31, 22.88], [-0.25, 2.09, 21.64], [-1.85, 0.28, 21.83], [-5.25, 4.77, 21.71]], "relaxed_positions_A": [[-5.11, 3.42, 7.29], [-3.83, 2.76, 7.07], [-3.83, 1.8, 8.29], [-5.11, 0.92, 8.31], [-5.11, 7.22, 9.64], [-3.83, 2.71, 9.62], [-3.83, 1.81, 10.89], [-5.11, 0.9, 10.89], [-5.11, 3.61, 12.16], [-3.83, 2.71, 12.16], [-3.83, 1.81, 13.44], [-5.11, 0.9, 13.44], [-5.11, 0.0, 14.72], [-3.83, 2.71, 14.72], [-3.83, 1.81, 15.99], [-5.11, 0.9, 15.99], [-5.1, -0.0, 17.25], [-3.83, 2.7, 17.27], [-3.82, 1.81, 18.62], [-5.1, 0.93, 18.59], [-5.09, 7.03, 19.59], [-3.83, 2.77, 19.85], [-5.11, 7.03, 7.29], [-3.83, 6.38, 7.07], [-3.83, 5.41, 8.29], [-5.11, 4.53, 8.31], [-5.11, 3.61, 9.64], [-3.83, 6.32, 9.62], [-3.83, 5.42, 10.89], [-5.11, 4.51, 10.89], [-5.11, 7.22, 12.16], [-3.83, 6.32, 12.16], [-3.83, 5.42, 13.44], [-5.11, 4.51, 13.44], [-5.11, 3.61, 14.72], [-3.83, 6.32, 14.72], [-3.83, 5.42, 15.99], [-5.11, 4.51, 15.99], [-5.1, 3.61, 17.28], [-3.83, 6.32, 17.27], [-3.84, 5.41, 18.6], [-5.12, 4.52, 18.57], [-5.13, 3.56, 19.83], [-3.84, 6.35, 19.82], [-2.55, 3.42, 7.29], [-1.28, 2.76, 7.07], [-1.28, 1.8, 8.29], [-2.55, 0.92, 8.31], [-2.55, 7.22, 9.64], [-1.28, 2.71, 9.62], [-1.28, 1.81, 10.89], [-2.55, 0.9, 10.89], [-2.55, 3.61, 12.16], [-1.28, 2.71, 12.16], [-1.28, 1.81, 13.44], [-2.55, 0.9, 13.44], [-2.55, 0.0, 14.72], [-1.28, 2.71, 14.72], [-1.28, 1.81, 15.99], [-2.55, 0.9, 15.99], [-2.55, -0.0, 17.28], [-1.27, 2.71, 17.27], [-1.29, 1.78, 18.57], [-2.54, 0.91, 18.6], [-2.52, 7.08, 19.83], [-1.27, 2.8, 19.84], [-2.55, 7.03, 7.29], [-1.28, 6.38, 7.07], [-1.28, 5.41, 8.29], [-2.55, 4.53, 8.31], [-2.55, 3.61, 9.64], [-1.28, 6.32, 9.62], [-1.28, 5.42, 10.89], [-2.55, 4.51, 10.89], [-2.55, 7.22, 12.16], [-1.28, 6.32, 12.16], [-1.28, 5.42, 13.44], [-2.55, 4.51, 13.44], [-2.55, 3.61, 14.72], [-1.28, 6.32, 14.72], [-1.28, 5.42, 15.99], [-2.55, 4.51, 15.99], [-2.57, 3.6, 17.25], [-1.28, 6.32, 17.25], [-1.28, 5.39, 18.54], [-2.56, 4.51, 18.55], [-2.58, 3.44, 19.61], [-1.23, 6.29, 19.73], [-0.0, 3.42, 7.29], [-6.38, 2.76, 7.07], [-6.38, 1.8, 8.29], [-0.0, 0.92, 8.31], [-7.66, 7.22, 9.64], [-6.38, 2.71, 9.62], [-6.38, 1.81, 10.89], [-7.66, 0.9, 10.89], [0.0, 3.61, 12.16], [-6.38, 2.71, 12.16], [-6.38, 1.81, 13.44], [-7.66, 0.9, 13.44], [-7.66, 0.0, 14.72], [-6.38, 2.71, 14.72], [-6.38, 1.81, 15.99], [0.0, 0.9, 15.99], [-0.01, 7.21, 17.24], [-6.38, 2.69, 17.27], [-6.39, 1.79, 18.59], [-0.01, 0.92, 18.57], [-7.65, 7.01, 19.58], [-6.44, 2.74, 19.85], [-0.0, 7.03, 7.29], [-6.38, 6.38, 7.07], [-6.38, 5.41, 8.29], [-0.0, 4.53, 8.31], [-7.66, 3.61, 9.64], [-6.38, 6.32, 9.62], [-6.38, 5.42, 10.89], [-7.66, 4.51, 10.89], [0.0, 7.22, 12.16], [-6.38, 6.32, 12.16], [-6.38, 5.42, 13.44], [-7.66, 4.51, 13.44], [-7.66, 3.61, 14.72], [-6.38, 6.32, 14.72], [-6.38, 5.42, 15.99], [0.0, 4.51, 15.99], [-7.65, 3.6, 17.24], [-6.38, 6.32, 17.26], [-6.37, 5.4, 18.56], [-7.65, 4.52, 18.53], [-0.01, 3.47, 19.55], [-6.38, 6.38, 19.77], [-5.44, 1.16, 43.36], [-1.61, 3.64, 43.35], [-0.08, 5.13, 42.27], [-3.91, 6.89, 42.28], [-5.06, 3.1, 41.95], [-1.23, 1.7, 41.96], [-6.95, 0.14, 41.7], [-3.12, 4.66, 41.7], [-3.15, 1.11, 40.34], [-6.97, 3.69, 40.33], [-1.41, 5.02, 39.7], [-5.24, 6.99, 39.7], [-3.45, 3.37, 39.38], [-7.28, 1.42, 39.37], [-1.63, 0.06, 38.75], [-5.45, 4.73, 38.75], [-5.47, 1.12, 37.51], [-1.65, 3.67, 37.51], [-7.26, 5.02, 36.95], [-3.44, 6.97, 36.96], [-5.22, 3.37, 36.52], [-1.4, 1.42, 36.53], [-7.03, 0.05, 35.97], [-3.19, 4.72, 35.96], [-3.19, 1.11, 34.7], [-7.03, 3.67, 34.69], [-1.4, 5.03, 34.13], [-5.22, 6.98, 34.14], [-3.44, 3.36, 33.7], [-7.26, 1.41, 33.71], [-1.65, 0.06, 33.15], [-5.47, 4.73, 33.15], [-5.47, 1.12, 31.87], [-1.65, 3.67, 31.87], [-7.26, 5.02, 31.32], [-3.44, 6.97, 31.32], [-5.22, 3.37, 30.88], [-1.4, 1.42, 30.89], [-7.03, 0.05, 30.33], [-3.19, 4.72, 30.33], [-3.19, 1.11, 29.06], [-7.03, 3.67, 29.05], [-1.4, 5.03, 28.5], [-5.22, 6.98, 28.5], [-3.44, 3.36, 28.07], [-7.26, 1.41, 28.07], [-1.65, 0.06, 27.51], [-5.47, 4.73, 27.52], [-5.54, 1.12, 26.24], [-1.6, 3.67, 26.28], [-7.3, 5.09, 25.68], [-3.45, 7.07, 25.75], [-5.3, 3.4, 25.25], [-1.38, 1.44, 25.23], [-7.05, 0.08, 24.64], [-3.11, 4.82, 24.8], [-3.29, 1.12, 23.52], [-7.01, 3.74, 23.16], [-1.24, 5.37, 23.03], [-5.23, 6.84, 23.01], [-3.72, 3.35, 22.92], [-0.14, 2.01, 21.59], [-1.81, 0.23, 21.86], [-5.2, 4.74, 21.76]], "largest_force_eV_per_A": 0.206}, "notes_on_the_results": {"warnings": ["The crystals have begun to react or mix, and the values include that. These atoms have lost at least half of their shortest bonds to their own crystal, and are bonded to the other: 1 Zn of ZnAs (from Zn to N).", "The comparison with measurements had no search of the whole zone, and took every spin–orbit shift from r²SCAN, so it doesn't test how the edges of ZnAs are found here."]}, "run_times": ["structure search with the learned potential PET-MAD and D3 (196 atoms): 690 s on 16 vCPUs (AMD EPYC).", "r²SCAN+rVV10 potentials and edges of a bulk crystal in our DFT code, 2 runs (2 to 16 atoms): 5 to 7 s each on 16 vCPUs (AMD EPYC).", "HSE06 band edges of a bulk crystal in our DFT code, 2 runs (2 to 16 atoms): 6 to 13 s each on 16 vCPUs (AMD EPYC).", "r²SCAN+rVV10 relaxation of a slab in our DFT code, 3 runs (64 to 196 atoms): 76 to 549 s each on 16 vCPUs (AMD EPYC, Intel Xeon).", "r²SCAN+rVV10 single point of a slab in our DFT code, 3 runs (64 to 196 atoms): 116 to 346 s each on 16 vCPUs (AMD EPYC, Intel Xeon).", "HSE06 band edges of BN, at listed points and over the zone, in our DFT code (2 atoms): 7 s on 16 vCPUs (AMD EPYC).", "HSE06 band edges of ZnAs, at listed points and over the zone, in our DFT code (16 atoms): 15 s on 16 vCPUs (AMD EPYC)."]}